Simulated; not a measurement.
{"formula": "Y3P", "space_group": "Pnma", "property": "electric field gradients and quadrupole couplings", "method": {"name": "r²SCAN+rVV10", "program": "dft", "known_error": "In our tests on 74 crystals, 83 quadrupole couplings of various elements lay typically 10% from the measured ones, and within 25% four times in five, though small ones can be far off."}, "notes": ["The gradients are for atoms at rest. Vzz is the tensor's principal value of largest size. A site's number counts its element's sites in the structure's order."], "caution": "Some of these results are doubtful; see the notes after them.", "values": {"sites": {"Y1": {"Vzz_1e21_V_per_m2": -5.68, "asymmetry": 0.23}, "Y2": {"Vzz_1e21_V_per_m2": -4.21, "asymmetry": 0.6}, "P": {"Vzz_1e21_V_per_m2": -2.19, "asymmetry": 0.24, "Vzz_axis": "at 46° to its shortest bond (to Y)"}}}, "structure": {"cell": {"a": 7.278, "b": 9.214, "c": 6.292}, "sites": [["Y", "4c", 0.0267, 0.25, 0.148], ["Y", "8d", 0.1745, 0.0536, 0.6502], ["P", "4c", 0.3693, 0.25, 0.9295]], "relaxed_in": "r²SCAN+rVV10", "starting_structure": "a guess, made by putting other elements into another crystal's structure, and relaxing or resizing it with learned potentials"}, "ground_state": {"method": "r²SCAN+rVV10", "program": "dft", "energy_above_hull_meV_per_atom": 64, "magnetic_order": "none"}, "notes_on_the_results": {"notes": ["By Löwdin's projections, P's p orbital along the axis of Vzz holds 1.37 electrons, and the two across it 1.33 each on average. These counts move charge from anions to cations, so they compare only between sites with like neighbours, and to about 0.03 electron. In our tests an imbalance of under 0.2 electron followed the gradient poorly.", "At Y1 and Y2, a coarser mesh of k-points may change the gradient by up to a quarter, or by 0.04 × 10²¹ V/m² where it is small.", "The remaining notes are on the crystal's structure and ground state.", "Learned potentials relaxed some other structures of this formula and put them higher, and DFT didn't calculate them, so one may still be lower."]}, "run_times": {"this_property": ["r²SCAN+rVV10 single point with electric field gradients, 2 runs (16 atoms): 14 s (200 k-points) and 20 s (420 k-points) on 16 vCPUs (AMD EPYC).", "r²SCAN+rVV10 single point (16 atoms, 200 k-points): 15 s on 16 vCPUs (AMD EPYC).", "Together these used 13 vCPU-minutes."]}}